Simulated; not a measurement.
{"series": "Pairs of Ga on a site of Si with a defect between the sites in silicon, at the charge -1", "what_changes": "the partner", "about": "These values are gathered from the members' own records, and the series may have further members that aren't given here. A pair of members is compared in the methods that have both. The methods disagree on it if two put it in opposite orders, each by more than any stated margin, and it's otherwise too close to tell if one is within that margin. Signs are counted likewise. A percentage is null where the mean size is within the margin. Agreement between methods doesn't show that they're right.", "quantities": [{"quantity": "the relaxation volume with the Fermi level tied to the valence band's edge, in Å³", "methods_and_checks": ["Plane-wave PAW DFT, from supercells' stresses, with each method on its own lattice. Against measurements, and as a share of their mean size, HSE06 missed the volumes of 12 dopants in Si, Ge, GaAs and diamond by 20% on average, the pressure shifts of 16 levels in Si, Ge, GaAs and InP by 19%, and the traceless dipoles of 6 defects in Si and diamond by 26%, with every clear sign right. Most of those levels' shifts are largely the band's own. No other host was checked, and so no oxide or nitride."], "members": [{"member": "an interstitial C", "HSE06": 10.2, "DD-r²SCAN": 9.9, "r²SCAN": 9.8}, {"member": "an interstitial Ni", "HSE06": 6.9, "DD-r²SCAN": 6.2, "r²SCAN": 6.0}], "agreement": {"margin": 0.7, "all methods": {"on_each_member's_sign": {"agree": 2, "disagree": 0}, "on_each_pair's_order": {"agree": 1, "disagree": 0}}, "DD-r²SCAN against HSE06": {"on_each_member's_sign": {"agree": 2, "disagree": 0}, "on_each_pair's_order": {"agree": 1, "disagree": 0}, "mean_difference": -0.5, "mean_absolute_difference_as_percent_of_the_mean_size": 5.8, "mean_absolute_difference_in_changes_between_members_as_percent_of_their_mean_size": 12.1}, "r²SCAN against HSE06": {"on_each_member's_sign": {"agree": 2, "disagree": 0}, "on_each_pair's_order": {"agree": 1, "disagree": 0}, "mean_difference": -0.65, "mean_absolute_difference_as_percent_of_the_mean_size": 7.6, "mean_absolute_difference_in_changes_between_members_as_percent_of_their_mean_size": 15.2}}}]}